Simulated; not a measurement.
{"reaction": "Pt(CH2CHCH2)2 + AlH3 → PtH(CH2CHCH2) + AlH2(CH2CHCH2)", "what": "Exchange of ligands in the gas: CH2CHCH2 on Pt changes places with H on the Al of AlH3.", "abbreviations": {"CH2CHCH2": "allyl"}, "about": "One reaction of two uncharged molecules in the gas. The first is a precursor for atomic layer or chemical vapour deposition, a fragment of one or the product of its earlier exchanges, and the other a co-reactant, etchant, by-product or radical that it may meet. Such reactions run where doses overlap, and are only analogues of those on a surface. The reaction was listed by rule, so the same pair may react faster in another way, and its molecules may never have been made. Each is taken as a monomer, though some, such as BH3 and many of Al's, dimerise. Formulas show which atoms are joined, and no multiple bonds.", "method": {"program": "PySCF 2.15.1, in Gaussian basis sets with density fitting. Elements beyond Kr have scalar-relativistic core potentials, and lighter ones no relativity.", "search": "The learned potential OrbMol-v2 searched each molecule's shapes, conformers and spins. It sought the path from random guesses with the bonds half made, and by drawing the free molecules together, and followed each saddle down on both sides. Isomers of one complex are taken to interconvert freely.", "structures": "The lowest few forms of each molecule and the lowest path's saddles were relaxed in ωB97X-D3(BJ), in def2-TZVP with def2-SVP on C and H. So were that path's intermediates, and the reactants' complex and the deepest one where the potential binds them by over 34 kJ/mol, in one whole spin. That functional also gave the harmonic vibrations (by finite differences), the dipoles, the Mayer bond orders and the Hirshfeld charges, whose free atoms are spherical, spin-restricted Hartree–Fock ones.", "energies": "Single points on those structures in def2-TZVPD, with no counterpoise correction. ωB97M-V is the main method, and each molecule has the spin that is lowest in it. Open shells are unrestricted, and so is a singlet saddle, pair's complex or molecule with a partly filled d shell, where ωB97X-D3(BJ) finds that lower. Those states were tested for stability only in that functional, from which the others start. The d⁰ molecules of Cr, Ru and Os were tested too, unless a doubt says otherwise, but are taken as open shells only where all four functionals prefer that by 8 kJ/mol or more, since exact exchange favours it. Other singlet molecules are restricted and untested. r²SCAN has no exact exchange, and usually puts barriers too low. Spin–orbit coupling is left out, but for the levels of free O, OH and halogen atoms, which are from separate first-order PBE0 runs in our DFT code.", "CCSD(T)": "On restricted Hartree–Fock orbitals with a frozen core, in def2-TZVPP, plus MP2's change on going to def2-QZVPP. It isn't extrapolated to a complete basis. Transition metals' outer s and p shells, and the d shells of Ga to Br and In to I, are correlated in these valence bases with no counterpoise correction, which overbinds their saddles and complexes (by up to 26 kJ/mol, or 39%, in a few tests in MP2).", "thermal_terms": "Ideal gases at 1 bar, of rigid rotors with unscaled harmonic vibrations, each in one conformer. The entropy of modes under about 100 cm⁻¹ is damped by Grimme's formula. All the methods share these terms.", "rates": "Transition-state theory from the free reactants over each saddle, with Eckart's tunnelling. That is in series with their meeting, as hard spheres 5 Å across, and with the products' parting, by detailed balance with such a meeting (or for a single product, with its falling apart at kT/h). They're forward rates, in the limit of high pressure, with any complex in a steady state. An error of 10 kJ/mol changes one eightfold at 300 °C. The shared entropies' error can be tenfold too, and isn't in the spread."}, "known_errors": ["Against measurements on small molecules, ωB97M-V missed three of our five marks. Its reaction enthalpies are off by 7 kJ/mol on average (8%) in 27 cases with no transition metal, which passed, and by 20 (24%) in 14 with one, which missed. Its 16 rates of abstraction are off threefold on average, which passed. Its 12 other rates are off twentyfold, and their changes between like cases by 106%, which missed. The worst are its only two of transition metals: Ti(NMe2)4 with NH3 is ten million times too slow, for no known reason, and Fe(CO)4 with H2, which changes spin, 20,000 times too fast. Its 20 activation energies are off by 7 kJ/mol (42%), which missed. In that order CCSD(T), which lacks that Ti case, is off by 6%, 16%, elevenfold, eightfold and 21%. Four more cases have no calculated rate. Nearly all the rates are of silanes and germanes, and none is of Mo, W, Ru, Rh or Ir, nor of an exchange between centres, a silylation, an addition to an oxo or a transfer of O.", "In 47 random cases with a rate, most of them small, a separate search from other random starts gave one over ten times higher in 1 (2%), by 300,000 times, and over ten times lower in 2.", "DFT refines only the potential's lowest saddle for a stage, unless that fails. "], "molecules": {"Pt(CH2CHCH2)2": {"spin": "singlet", "reacting_bonds": ["Pt–C 2.11 Å, order 0.43; summed over that group's 3 donor atoms, 1.77"], "charges_e": ["Pt +0.27"], "dipole_D": 0.32, "symmetry_number": 2}, "AlH3": {"spin": "singlet", "reacting_bonds": ["Al–H 1.59 Å, order 0.95"], "charges_e": ["Al +0.49"], "dipole_D": 0.0, "symmetry_number": 6}, "PtH(CH2CHCH2)": {"spin": "singlet", "reacting_bonds": ["Pt–H 1.61 Å, order 0.93"], "charges_e": ["Pt +0.15"], "dipole_D": 2.9, "symmetry_number": 1}, "AlH2(CH2CHCH2)": {"spin": "singlet", "reacting_bonds": ["Al–C 2.01 Å, order 0.87; summed over that group's 3 donor atoms, 1.56"], "charges_e": ["Al +0.39"], "dipole_D": 1.61, "symmetry_number": 1}}, "reaction_enthalpy_at_298_K_kJ_mol": {"ωB97M-V": 82.4, "PW6B95-D3(BJ)": 76.2, "PBE0-D3(BJ)": 80.2, "r²SCAN-D4": 74.7, "CCSD(T)": 95.8, "range": "21.1 kJ/mol, 26% of their mean size", "signs": "agree"}, "of_which_zero_point_kJ_mol": 2.7, "reaction_entropy_at_298_K_J_mol_K": 55.3, "ωB97M-V_reaction_free_energy_at_1_bar_kJ_mol": {"100 °C": 61.7, "200 °C": 56.0, "300 °C": 50.3, "400 °C": 44.6}, "paths": [{"whole_spin": "singlet", "tries": 96, "path": "The lowest found. A lower one may exist.", "stages": [{"saddle_between": "the reactants' complex and an intermediate with both the old and the new bonds, by descents on the potential, whose saddle is like this one", "imaginary_mode_cm-1": "171i", "enthalpy_over_the_free_reactants_at_298_K_kJ_mol": {"ωB97M-V": -51.9, "PW6B95-D3(BJ)": -53.4, "PBE0-D3(BJ)": -63.2, "r²SCAN-D4": -65.4, "CCSD(T)": -53.6, "range": "13.5 kJ/mol, 23% of their mean size", "signs": "agree"}, "of_which_zero_point_kJ_mol": 9.6, "entropy_at_298_K_J_mol_K": -158.2, "parting": ["Pt–C 2.14 Å, order 0.43; summed over that group's 3 donor atoms, 1.26", "Al–H 1.82 Å, order 0.51"], "forming": ["Pt–H 1.74 Å, order 0.46", "Al–C 2.25 Å, order 0.57; summed over that group's 3 donor atoms, 0.60"], "other_bonds_between_the_two": ["Pt–Al 2.52 Å, order 0.41"], "charge_on_the_first_reactants_atoms_e": 0.2, "structure_Å": "Pt 0.00 0.00 0.00; C -0.31 2.12 0.51; H -0.86 2.59 -0.30; H 0.57 2.67 0.86; C -0.98 1.27 1.42; H -0.58 1.10 2.43; C -2.17 0.55 0.98; H -2.94 1.21 0.55; H -2.59 -0.18 1.68; C 2.00 -0.40 0.70; H 2.36 0.17 1.56; H 2.66 -0.40 -0.17; C 1.14 -1.52 0.94; H 0.82 -1.80 1.94; C 0.52 -2.06 -0.24; H -0.27 -2.81 -0.12; H 1.12 -2.16 -1.15; Al -2.22 0.02 -1.21; H -2.85 -1.41 -1.49; H -2.90 1.30 -1.86; H -0.47 0.29 -1.65"}, {"no_barrier": "On the potential the free products can fall together into an intermediate with both the old and the new bonds with no barrier. ωB97X-D3(BJ) single points at 17 places on that approach, from +6 to -249 kJ/mol over those molecules in their lowest spins, show none over 4 kJ/mol, though one between two of them wouldn't show, and that functional and basis tend to bind more than ωB97M-V does."}], "lowest_complexes_found": [{"what": "an intermediate with both the old and the new bonds", "enthalpy_over_the_free_reactants_at_298_K_kJ_mol": {"ωB97M-V": -128.4, "PW6B95-D3(BJ)": -129.6, "PBE0-D3(BJ)": -138.4, "r²SCAN-D4": -142.6, "range": "14.2 kJ/mol, 11% of their mean size", "signs": "agree"}, "entropy_at_298_K_J_mol_K": -142.3, "parting": ["Pt–C 2.20 Å, order 0.53; summed over that group's 3 donor atoms, 0.92", "Al–H 1.94 Å, order 0.32"], "forming": ["Pt–H 1.64 Å, order 0.64", "Al–C 2.03 Å, order 0.83; summed over that group's 3 donor atoms, 0.90"], "other_bonds_between_the_two": ["Pt–Al 2.60 Å, order 0.39"], "charge_on_the_first_reactants_atoms_e": 0.19}, {"what": "the reactants' complex", "enthalpy_over_the_free_reactants_at_298_K_kJ_mol": {"ωB97M-V": -70.5, "PW6B95-D3(BJ)": -76.0, "PBE0-D3(BJ)": -73.8, "r²SCAN-D4": -73.5, "range": "5.5 kJ/mol, 7% of their mean size", "signs": "agree"}, "entropy_at_298_K_J_mol_K": -147.5, "parting": ["Pt–C 2.14 Å, order 0.40; summed over that group's 3 donor atoms, 1.71", "Al–H 1.60 Å, order 0.93"], "forming": ["Pt–H 3.26 Å, order 0.00", "Al–C 2.95 Å, order 0.09"], "other_bonds_between_the_two": ["Pt–Al 2.65 Å, order 0.39"], "charge_on_the_first_reactants_atoms_e": 0.37}]}], "rates": {"°C": [100, 200, 300, 400], "log10_rate_constant_cm3_per_molecule_and_s": {"ωB97M-V": [-18.2, -15.7, -14.0, -12.9], "PW6B95-D3(BJ)": [-17.3, -15.0, -13.5, -12.4], "PBE0-D3(BJ)": [-17.9, -15.4, -13.8, -12.7], "r²SCAN-D4": [-17.1, -14.8, -13.3, -12.3], "CCSD(T)": [-20.0, -17.1, -15.2, -13.9], "range": [2.9, 2.3, 1.9, 1.6]}, "ωB97M-V_log10_chance_per_collision": [-8.8, -6.3, -4.7, -3.6], "ωB97M-V_limited_at_300_°C_by": "the products' parting, so this is only a ceiling, and the need to line up can make the real rate far lower", "ωB97M-V_tunnelling_factor_at_the_highest_saddle": [1.0, 1.0, 1.0, 1.0]}, "doubts": ["Some of these results are doubtful; see the notes after them."], "notes_on_the_results": {"doubts": ["DFT didn't confirm the potential's lowest saddle for a stage of the singlet path, so the one given is from its next, which was up to 39 kJ/mol higher.", "Its highest saddle lies below the free reactants in electronic energy, where transition-state theory overstates the rate. No barrier was sought on the way into the complex before it.", "At 100 °C and 1 bar a complex's free energy in ωB97M-V is 75 kJ/mol under both the free reactants' and the products'. So once collisions have cooled it the pair can be held there, and the products may come far more slowly than this rate, which counts only free reactants."]}, "run_times": ["search over shapes, conformers and spins, with the learned potential OrbMol-v2, 4 runs (4 to 17 atoms): 13 to 99 s each on 4 vCPUs (AMD EPYC, Intel Xeon).", "ωB97X-D3(BJ) relaxations and vibrations, and single points in four functionals, in PySCF, 2 runs (10 to 17 atoms): 183 to 759 s each on 8 vCPUs (AMD EPYC).", "ωB97X-D3(BJ) relaxations and vibrations, and single points in four functionals, in PySCF, 2 runs (4 to 11 atoms): 15 to 243 s each on 4 vCPUs (AMD EPYC).", "search for a reaction's path, with the learned potential OrbMol-v2 (21 atoms): 996 s on 16 vCPUs (AMD EPYC).", "ωB97X-D3(BJ) saddle search and vibrations, and single points in four functionals, in PySCF (21 atoms): 7,246 s on 8 vCPUs (Intel Xeon).", "ωB97X-D3(BJ) single points along a path, in PySCF (21 atoms): 667 s on 8 vCPUs (Intel Xeon).", "ωB97X-D3(BJ) relaxation of a complex, its vibrations, and single points in four functionals, in PySCF, 2 runs (21 atoms): 1,614 to 1,738 s each on 8 vCPUs (AMD EPYC, Intel Xeon).", "CCSD(T) in a triple-zeta basis, and MP2 in that and a quadruple-zeta one, in PySCF, 2 runs (17 to 21 atoms): 2,247 to 10,265 s each on 32 vCPUs (AMD EPYC, Intel Xeon).", "CCSD(T) in a triple-zeta basis, and MP2 in that and a quadruple-zeta one, in PySCF (4 atoms): 7 s on 4 vCPUs (AMD EPYC).", "CCSD(T) in a triple-zeta basis, and MP2 in that and a quadruple-zeta one, in PySCF, 2 runs (10 to 11 atoms): 122 to 415 s each on 8 vCPUs (AMD EPYC, Intel Xeon)."]}